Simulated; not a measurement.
{"series": "The size of a vacancy of B in crystals with a gap, at the charge -2", "what_changes": "the host", "about": "These values are gathered from the members' own records, and the series may have further members that aren't given here. A pair of members is compared in the methods that have both. The methods disagree on it if two put it in opposite orders, each by more than any stated margin, and it's otherwise too close to tell if one is within that margin. Signs are counted likewise. A percentage is null where the mean size is within the margin. Agreement between methods doesn't show that they're right.", "quantities": [{"quantity": "the relaxation volume with the Fermi level tied to the valence band's edge, in Å³", "methods_and_checks": ["Plane-wave PAW DFT, from supercells' stresses, with each method on its own lattice. Against measurements, and as a share of their mean size, HSE06 missed the volumes of 12 dopants in Si, Ge, GaAs and diamond by 20% on average, the pressure shifts of 16 levels in Si, Ge, GaAs and InP by 19%, and the traceless dipoles of 6 defects in Si and diamond by 26%, with every clear sign right. Most of those levels' shifts are largely the band's own. No other host was checked, and so no oxide or nitride."], "members": [{"member": "zinc-blende BAs", "HSE06": -1.8, "DD-r²SCAN": -1.5, "r²SCAN": -1.6}, {"member": "zinc-blende BN", "HSE06": 2.6, "DD-r²SCAN": 2.6, "r²SCAN": 2.5}], "agreement": {"margin": 0.7, "all methods": {"on_each_member's_sign": {"agree": 2, "disagree": 0}, "on_each_pair's_order": {"agree": 1, "disagree": 0}}, "DD-r²SCAN against HSE06": {"on_each_member's_sign": {"agree": 2, "disagree": 0}, "on_each_pair's_order": {"agree": 1, "disagree": 0}, "mean_difference": 0.15, "mean_absolute_difference_as_percent_of_the_mean_size": 6.8, "mean_absolute_difference_in_changes_between_members_as_percent_of_their_mean_size": 6.8}, "r²SCAN against HSE06": {"on_each_member's_sign": {"agree": 2, "disagree": 0}, "on_each_pair's_order": {"agree": 1, "disagree": 0}, "mean_difference": 0.05, "mean_absolute_difference_as_percent_of_the_mean_size": 6.8, "mean_absolute_difference_in_changes_between_members_as_percent_of_their_mean_size": 6.8}}}]}